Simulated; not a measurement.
{"formula": "Sc4Rh7Sn6", "space_group": "Im-3m", "property": "plasma frequency and Fermi velocity", "method": {"name": "r²SCAN", "program": "The DFT code and BoltzTraP2 26.3.1", "known_error": "In our tests on 28 metals, its plasma frequencies missed the measured ones by 13% in the median and were mostly too high, most of all in the magnets Fe and FeSn, at 1.7 and 2.6 times the measured."}, "notes": ["BoltzTraP2 interpolated the bands from 195 irreducible k-points. The sums over the Fermi surface are at 300 K, without spin–orbit coupling. The plasma frequency is Drude's, unscreened. All electrons are taken to have one mean free path λ, which isn't calculated. Correlations that make electrons heavier are left out."], "values": {"plasma_frequency_eV": 2.79, "rms_fermi_velocity_1e5_m_per_s": 3.48, "resistivity_times_mean_free_path_1e-16_ohm_m2": 23.4}, "structure": {"cell": {"a": 8.527}, "sites": [["Sc", "8c", 0.25, 0.25, 0.25], ["Rh", "2a", 0, 0, 0], ["Rh", "12d", 0.25, 0, 0.5], ["Sn", "12e", 0.312, 0, 0]], "relaxed_in": "r²SCAN", "starting_structure": "a guess, made by putting other elements into another crystal's structure, and relaxing or resizing it with learned potentials"}, "ground_state": {"method": "r²SCAN", "program": "dft", "energy_above_hull_meV_per_atom": 69, "magnetic_order": "none"}, "notes_on_the_results": {"notes": ["On their own k-mesh, these sums have 0.45 states per eV and atom at the Fermi level."]}, "run_times": {"this_property": ["r²SCAN single point with band energies (17 atoms, 6×6×6 k-mesh, bands at 20 k-points): 15 s on 4 vCPUs (AMD EPYC).", "r²SCAN single point with band energies, 6 runs (17 atoms, 6×6×6 k-mesh): from 12 s (bands at 35 k-points) to 61 s (bands at 320 k-points) on 16 vCPUs (Intel Xeon), summing to 3.6 min.", "BoltzTraP2, band interpolation and Boltzmann transport, 4 runs (17 atoms, 5 bands): from 3 s (84 irreducible k-points) to 6 s (195 irreducible k-points) on 4 vCPUs (Intel Xeon), summing to 17 s.", "Together these used 59 vCPU-minutes."]}}